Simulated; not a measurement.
{"property": "how strain changes a point defect's energies", "host": "α-quartz", "formula": "SiO2", "defect": "C on a site of O paired with an interstitial Li", "symbol": "C_O–Li_i", "method": "Plane-wave PAW DFT, in a supercell of 144 sites with one k-point away from Γ, Gaussian smearing of 0.01 eV and no symmetry, at 0 K and without vibrations, dispersion or spin–orbit coupling. Each charge starts from its own lowest site, structure and spin, which a search of many sites, rebonded shapes and random moves had found in r²SCAN and HSE06, without strain and with an older build. HSE06 relaxed the atoms to 0.005 eV/Å without strain, and to 0.01 at each strain of the series. DD-r²SCAN and r²SCAN each moved the atoms again, without strain. Each method has its own lattice and elastic constants, and its cutoff's middle is 510 eV in HSE06, 570 eV in DD-r²SCAN and 570 eV in r²SCAN. DD-r²SCAN is a dielectric-dependent global hybrid on r²SCAN, whose 41.7% of exact exchange is the inverse of r²SCAN's optical permittivity. G₀W₀ gives only the slope of the host's gap, on r²SCAN's orbitals and lattice and among 4×4×2 k-points, and warned that its gap or screening isn't converged. Each relaxed cell was searched for lower electronic states, with an open shell's net spin held. A strained one starts from the unstrained structure and magnetic order, so another form may come lower under strain. Dipoles come from the stress less the perfect supercell's, averaged over the defect's own symmetry. Charged formation energies have Kumagai and Oba's correction, with r²SCAN's static permittivity and its slope in the strain. Their dipoles take the band edge's own slope, in place of the program's estimated offset.", "known_error": "Against measurements, and as a share of their mean size, HSE06 missed the volumes of 12 dopants in Si, Ge, GaAs and diamond by 20% on average, the pressure shifts of 16 levels in Si, Ge, GaAs and InP by 19%, and the traceless dipoles of 6 defects in Si and diamond by 26%, with every clear sign right. Most of those levels' shifts are largely the band's own. No other host was checked, and so no oxide or nitride.", "definitions": "Strain and stress are positive in tension. The conventional cell's a lies along x and its b in the plane of x and y, and tensors are listed as xx, yy, zz, yz, xz and xy. The elastic dipole is minus the formation energy's slope in the strain, with the atoms' chemical potentials fixed. The relaxation volume is that energy's slope in the pressure, where 1 Å³ is 6.24 meV/GPa. It's the crystal's change of volume at a fixed number of sites. An atom's listed neighbours are only its nearest, and may leave out bonds that are over about a tenth longer. A charged defect's values depend on where its electrons go, and have the Fermi level tied to the valence band's top unless they name the conduction band. Where a strain splits either edge, dipoles and slopes take its mean, while the series takes the highest valence state and the lowest conduction one. Under biaxial strain the crystal is a film on the named plane with a free face, and under uniaxial stress a bar along the named direction with free sides, both by linear elasticity. Slopes are for the printed orientation under each equivalent plane or direction. The series takes at each sign the one that lowers the energy most, as if the defect could turn. Each charge is oriented and turned by itself, so the difference of two charges' printed slopes needn't be a level's. The values hold only for the printed form and its copies under the host's symmetry. Any form on an unlike site or along an unlike bond wasn't strained, though it can lie close in energy and have slopes of the other sign.", "notes": ["In this host relaxation volumes, and the slopes that follow from them, can depend on the supercell's size. In r²SCAN a larger supercell changed 5 of 14 tested states' relaxation volumes in this host by 12 to 26%.", "A charged state's volume from the pressure series' energies is rough in this host. A level that involves a strongly relaxed state can depend on the cell. ", "By the search it can also take the charge +1 and +3, at which it wasn't strained.", "All the methods share a supercell and k-point that needn't have the host's symmetry. Where an unpaired electron has nearly equal orbitals to choose from, that can pick one or turn the dipole."], "host_crystal": {"space_group": "P3_221", "a_b_c_Å": {"HSE06": [4.982, 4.982, 5.467], "DD-r²SCAN": [4.904, 4.904, 5.392], "r²SCAN": [4.919, 4.919, 5.416]}, "volume_per_atom_Å3": {"HSE06": 13.06, "DD-r²SCAN": 12.48, "r²SCAN": 12.61}, "bulk_modulus_GPa": {"HSE06": 32, "DD-r²SCAN": 36, "r²SCAN": 38}, "elastic_constants_in_HSE06_GPa": {"C11": 87, "C12": -3, "C13": 7, "C14": 20, "C24": -20, "C33": 94, "C44": 55, "C56": 20, "C66": 45}, "band_gap_eV": {"HSE06": 7.7, "DD-r²SCAN": 10.63, "r²SCAN": 6.61}, "gap_under_pressure_meV_per_GPa": {"HSE06": 105.0, "DD-r²SCAN": 129.0, "r²SCAN": 93.1, "G₀W₀": 77.2}, "dipole_to_add_per_unit_charge_for_the_conduction_band_in_HSE06_eV": [3.5, 3.5, 3.0, 0.0, 0.0, 0.0]}, "states": [{"charge": 0, "net_spin_μB": 1, "structure_in_HSE06": {"point_group_within_0.04_Å": "1", "in_words": "One C has 3 Si at 1.83 to 1.87 Å, and lies 0.51 Å from a site of O, which in the perfect crystal has 2 neighbours at a mean 1.61 Å. One Li lies between the sites, with 1 O at 1.73 Å, 1 O at 2.02 Å and 1 O at 2.20 Å. One Si lies between the sites, with 3 O at 1.60 to 1.66 Å and 1 C at 1.87 Å. A site of Si, which in the perfect crystal has 4 neighbours at a mean 1.61 Å, is empty, with 4 O at 1.70 to 1.78 Å from its middle. The host's other largest moves are O by 0.39 Å, O by 0.39 Å, O by 0.32 Å and O by 0.31 Å. The largest moments, in μB, are 0.65 on C.", "nearest_atoms_Å": ["C -1.60 -1.05 1.33", "Li 2.35 0.53 -0.79", "Si -0.61 -0.10 0.07", "O -0.96 -0.66 -1.39", "O -0.90 1.48 0.15", "O 1.00 -0.36 0.42", "O 1.30 1.24 -1.97", "Si -3.34 -1.44 0.87", "Si -0.76 -1.72 2.81", "O 4.13 1.62 -0.12", "O 0.74 -2.16 2.34"]}, "Bader_charges_and_volumes_in_HSE06": "C -2.21 e and 20.7 Å³; Li +0.90 e and 3.5 Å³; Si +3.25 e and 3.1 Å³; the perfect host's O -1.68 e and 18.2 Å³; the perfect host's Si +3.35 e and 2.7 Å³", "elastic_dipole_eV": {"HSE06": [0.3, 4.3, 1.5, 1.3, 3.9, 0.0], "DD-r²SCAN": [1.3, 4.2, 2.4, 0.9, 3.7, -0.7], "r²SCAN": [1.7, 4.3, 2.9, 0.6, 3.2, -0.9]}, "relaxation_volume_Å3": {"HSE06": 10.3, "DD-r²SCAN": 11.7, "r²SCAN": 12.5}, "slopes_of_the_formation_energy": {"meV_per_%_of_biaxial_strain": {"(0 0 1)": {"HSE06": -43, "DD-r²SCAN": -51, "r²SCAN": -53}}, "meV_per_%_of_strain_under_uniaxial_stress": {"[1 0 0]": {"HSE06": 5, "DD-r²SCAN": -1, "r²SCAN": -5}, "[1 1 0]": {"HSE06": -20, "DD-r²SCAN": -12, "r²SCAN": -12}, "[0 1 0]": {"HSE06": -47, "DD-r²SCAN": -52, "r²SCAN": -50}}}}, {"charge": -1, "net_spin_μB": 0, "structure_in_HSE06": {"point_group_within_0.1_Å": "1", "in_words": "One C has 3 Si at 1.76 to 1.77 Å, and lies 0.51 Å from a site of O, which in the perfect crystal has 2 neighbours at a mean 1.61 Å. One Li lies between the sites, with 1 O at 1.73 Å and 1 O at 1.96 Å. One Si lies between the sites, with 3 O at 1.63 to 1.69 Å and 1 C at 1.77 Å. A site of Si, which in the perfect crystal has 4 neighbours at a mean 1.61 Å, is empty, with 4 O at 1.68 to 1.83 Å from its middle. The host's other largest moves are O by 0.43 Å, O by 0.34 Å, O by 0.32 Å and O by 0.32 Å.", "nearest_atoms_Å": ["C -1.56 -1.05 1.31", "Li 2.30 0.53 -0.81", "Si -0.64 -0.12 0.12", "O -0.92 -0.55 -1.43", "O -0.82 1.50 0.09", "O 1.02 -0.33 0.40", "O 1.42 1.24 -2.11", "Si -0.75 -1.68 2.74", "Si -3.24 -1.42 0.89", "O 0.82 -2.09 2.39", "O 3.15 2.72 -3.43"]}, "Bader_charges_and_volumes_in_HSE06": "C -2.88 e and 23.1 Å³; Li +0.90 e and 3.5 Å³; Si +3.22 e and 3.2 Å³", "elastic_dipole_eV": {"HSE06": [0.5, 4.2, 2.1, 0.8, 4.4, 0.2], "DD-r²SCAN": [1.6, 4.6, 3.2, 0.5, 4.0, -0.5], "r²SCAN": [2.0, 4.7, 3.6, 0.2, 3.5, -0.7]}, "relaxation_volume_Å3": {"HSE06": 11.5, "DD-r²SCAN": 13.9, "r²SCAN": 14.4}, "relaxation_volume_with_the_Fermi_level_at_the_conduction_band_Å3": {"HSE06": -5.3, "DD-r²SCAN": -6.8, "r²SCAN": -0.5}, "slopes_of_the_formation_energy": {"meV_per_%_of_biaxial_strain": {"(0 0 1)": {"HSE06": -44, "DD-r²SCAN": -56, "r²SCAN": -59}}, "meV_per_%_of_strain_under_uniaxial_stress": {"[1 0 0]": {"HSE06": 2, "DD-r²SCAN": -5, "r²SCAN": -8}, "[1 1 0]": {"HSE06": -20, "DD-r²SCAN": -14, "r²SCAN": -15}, "[0 1 0]": {"HSE06": -45, "DD-r²SCAN": -53, "r²SCAN": -51}}}}], "levels": [{"transition": "(0/-1)", "above_the_valence_band_eV": {"HSE06": 4.31, "DD-r²SCAN": 6.23, "r²SCAN": 3.52}, "growth_of_its_distance_from_the_valence_band_meV_per_GPa": {"HSE06": 8, "DD-r²SCAN": 13, "r²SCAN": 12}, "growth_of_its_distance_from_the_conduction_band_meV_per_GPa": {"HSE06": 98, "DD-r²SCAN": 116, "r²SCAN": 81}}], "agreement_of_the_methods": "Each of the defect's volumes and slopes has 3 methods. Of the 12 that aren't close to zero, they differ on the sign of 1 (the uniaxial slope for the charge -1 on [1 0 0]), and their range is a median 28% of the largest size. They agree on the order of the charges' volumes.", "series_in_HSE06": {"hydrostatic_pressure": {"volume_change_%": [-1.5, 0.0, 1.5], "pressure_GPa": [0.52, 0.0, -0.45], "band_gap_eV": [7.754, 7.702, 7.649], "charge_0": {"change_in_formation_energy_meV": [33, 0, -27], "mean_distance_from_C_to_its_3_nearest_Si_Å": [1.844, 1.847, 1.85], "mean_distance_from_Li_to_its_1_nearest_O_Å": [1.736, 1.734, 1.731]}, "charge_-1": {"change_in_formation_energy_meV": [40, 0, -36], "mean_distance_from_C_to_its_3_nearest_Si_Å": [1.762, 1.765, 1.768], "mean_distance_from_Li_to_its_1_nearest_O_Å": [1.728, 1.726, 1.723]}, "(0/-1)_above_the_valence_band_eV": [4.322, 4.315, 4.306]}, "biaxial_strain_on_(0 0 1)": {"strain_%": [-2.0, -1.0, 0.0, 1.0, 2.0], "stress_GPa": [-1.82, -0.88, 0.0, 0.78, 1.53], "volume_change_per_unit_strain": 1.85, "band_gap_eV": [7.834, 7.768, 7.702, 7.633, 7.55], "rise_of_the_valence_top_beyond_its_mean_slope_meV": [-1, -1, 0, 4, 21], "charge_0": {"change_in_formation_energy_meV": [91, 44, 0, -40, -76], "mean_distance_from_C_to_its_3_nearest_Si_Å": [1.84, 1.844, 1.847, 1.85, 1.853], "mean_distance_from_Li_to_its_1_nearest_O_Å": [1.741, 1.738, 1.734, 1.73, 1.724]}, "charge_-1": {"change_in_formation_energy_meV": [102, 49, 0, -46, -98], "mean_distance_from_C_to_its_3_nearest_Si_Å": [1.759, 1.762, 1.765, 1.769, 1.772], "mean_distance_from_Li_to_its_1_nearest_O_Å": [1.734, 1.73, 1.726, 1.72, 1.712]}, "(0/-1)_above_the_valence_band_eV": [4.326, 4.32, 4.315, 4.309, 4.293]}, "uniaxial_stress_along_[1 0 0]_unless_another_is_named": {"strain_%": [-1.0, 0.0, 1.0], "stress_GPa": [-0.8, 0.0, 0.8], "volume_change_per_unit_strain": 0.89, "band_gap_eV": [7.733, 7.702, 7.657], "rise_of_the_valence_top_beyond_its_mean_slope_meV": [0, 0, 13], "charge_0": {"direction": ["[1 0 0]", null, "[0 1 0]"], "change_in_formation_energy_meV": [-1, 0, -44], "mean_distance_from_C_to_its_3_nearest_Si_Å": [1.843, 1.847, 1.847], "mean_distance_from_Li_to_its_1_nearest_O_Å": [1.736, 1.734, 1.734]}, "charge_-1": {"direction": ["[1 0 0]", null, "[0 1 0]"], "change_in_formation_energy_meV": [4, 0, -55], "mean_distance_from_C_to_its_3_nearest_Si_Å": [1.762, 1.765, 1.766], "mean_distance_from_Li_to_its_1_nearest_O_Å": [1.727, 1.726, 1.725]}, "(0/-1)_above_the_valence_band_eV": [4.32, 4.315, 4.304]}}, "run_times": ["HSE06 relaxation and search for lower states of the perfect supercell, in the DFT code (144 atoms): 24 s on one H200.", "HSE06 relaxation and search for lower states, in the DFT code, 2 runs (145 atoms): 25 to 26 s each on one H100.", "HSE06 relaxations and searches for lower states under strain of the perfect supercell, in the DFT code (144 atoms): 37 s on one H100.", "HSE06 relaxations and searches for lower states under strain of the perfect supercell, in the DFT code, 3 runs (144 atoms): 38 to 68 s each on one H200.", "HSE06 relaxations and searches for lower states under strain, in the DFT code, 2 runs (145 atoms): 138 to 142 s each on one H100.", "DD-r²SCAN relaxation and search for lower states of the perfect supercell, in the DFT code (144 atoms): 47 s on one H200.", "DD-r²SCAN relaxation and search for lower states, in the DFT code, 2 runs (145 atoms): 38 s each on one H100.", "r²SCAN relaxation and search for lower states of the perfect supercell, in the DFT code (144 atoms): 97 s on 8 vCPUs (AMD EPYC).", "r²SCAN relaxation and search for lower states, in the DFT code, 2 runs (145 atoms): 145 to 170 s each on 8 vCPUs (AMD EPYC 9755)."]}